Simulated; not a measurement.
{"material": "amorphous Ge₁₈S₅₇.₄Se₂₄.₆", "family": "chalcogenide glasses", "design": {"Ge": 18, "As": 0, "Sb": 0, "Si": 0, "Ga": 0, "chalcogens": {"S": 70, "Se": 30}}, "nominal_atomic_percent": {"Ge": 18, "S": 57.4, "Se": 24.6}, "method": "One small cell of this glass, which a learned potential quenched from the melt. r²SCAN-D3 in the DFT code relaxed the atoms without spin, in a cell whose volume the potential had set, and HSE06 was run on the result. A gap lies between a cell's highest filled and lowest empty levels at Γ. The gap without tail states leaves about four orbitals per hundred atoms out of each band. The formation energy is from the elements' crystals, with no correction. The quench is many orders of magnitude faster than any real melt's, and the glass has no hydrogen or pores, so a deposited film may be denser or lighter. This composition may crystallise or unmix when it is really melted. In tests r²SCAN-D3 lowered the potential's resting cells by 20 to 75 meV/atom, so the potential's structures are approximate.", "check_against_measurements": "None of these values has been checked against measurements.", "atoms_in_the_cell": {"Ge": 15, "S": 47, "Se": 20}, "shows_crystalline_order": false, "formation_energy_ev_per_atom": -0.115, "r2scan_gap_ev": 1.773, "r2scan_gap_without_tail_states_ev": 2.286, "hse06_gap_ev": 2.465, "hse06_gap_without_tail_states_ev": 2.99, "relaxation": {"converged": true, "steps": 26, "energy_change_ev": -3.416, "largest_force_left_ev_per_angstrom": 0.043}, "structure_from_the_learned_potential": {"cubic_cell_side_angstrom": 13.547, "positions_angstrom": {"Ge": [[3.104, 3.279, 2.603], [9.795, 9.856, 12.427], [0.11, 10.975, 5.073], [8.594, 2.548, 8.328], [12.834, 8.351, 13.112], [6.004, 4.757, 1.499], [7.566, 8.198, 5.434], [4.163, 8.701, 11.413], [5.568, 5.706, 12.269], [8.395, 4.213, 10.72], [11.756, 13.397, 3.693], [3.604, 0.815, 8.943], [10.542, 6.307, 12.314], [5.752, 9.007, 8.071], [3.194, 11.132, 9.104]], "S": [[6.242, 0.757, 6.951], [11.9, 12.842, 10.618], [8.534, 9.653, 0.74], [4.197, 0.806, 6.77], [1.139, 3.906, 9.134], [12.559, 2.014, 12.263], [1.367, 0.664, 8.925], [0.187, 4.684, 2.208], [9.324, 4.481, 12.727], [4.339, 1.556, 1.852], [5.276, 3.695, 13.207], [8.928, 11.647, 11.353], [4.44, 12.671, 10.126], [6.527, 6.707, 0.479], [10.807, 11.396, 3.292], [11.395, 7.057, 0.678], [9.616, 4.47, 8.854], [12.491, 10.206, 3.289], [3.606, 6.549, 11.637], [2.37, 9.457, 10.329], [13.42, 7.402, 11.126], [3.438, 11.447, 13.352], [11.916, 10.373, 12.887], [1.192, 8.785, 0.661], [10.122, 1.341, 4.025], [4.364, 5.091, 2.996], [4.211, 10.412, 7.255], [6.448, 11.835, 2.032], [10.26, 11.924, 9.825], [1.569, 3.715, 1.023], [6.033, 9.102, 4.068], [2.014, 2.779, 4.508], [6.727, 5.665, 10.376], [12.774, 7.949, 5.995], [4.247, 2.653, 10.005], [0.226, 4.82, 7.54], [10.014, 1.033, 7.492], [0.854, 7.172, 5.09], [6.874, 2.724, 6.869], [9.508, 8.113, 4.328], [12.332, 5.647, 11.117], [13.401, 9.693, 6.902], [2.257, 12.706, 3.132], [11.361, 1.301, 10.8], [7.757, 9.507, 7.22], [7.804, 2.092, 10.371], [8.182, 11.684, 1.01]], "Se": [[10.87, 2.303, 5.893], [1.303, 10.95, 0.14], [5.02, 6.852, 7.351], [4.163, 0.217, 3.585], [11.424, 1.589, 0.588], [4.542, 9.577, 0.063], [6.943, 6.049, 6.196], [2.411, 10.952, 4.459], [7.719, 3.582, 2.649], [9.842, 5.938, 4.497], [13.065, 0.401, 1.778], [9.464, 5.152, 2.312], [9.384, 7.956, 11.077], [1.88, 6.136, 6.806], [13.028, 13.155, 5.658], [6.903, 11.129, 4.098], [13.509, 3.483, 4.064], [6.214, 9.231, 10.383], [1.167, 12.121, 8.313], [3.288, 4.09, 8.608]]}}, "structure_relaxed_by_dft": {"cubic_cell_side_angstrom": 13.547, "positions_angstrom": {"Ge": [[3.18, 3.521, 2.562], [9.855, 10.033, 12.502], [0.264, 11.107, 4.661], [8.638, 2.419, 8.376], [12.838, 8.454, 12.787], [6.086, 5.013, 1.606], [7.561, 8.047, 5.247], [4.052, 8.79, 11.349], [5.686, 5.831, 12.376], [8.322, 4.17, 10.677], [11.432, 13.301, 3.66], [3.625, 0.575, 9.278], [10.425, 6.412, 12.134], [5.537, 8.572, 7.826], [3.065, 10.841, 8.804]], "S": [[6.071, 0.831, 6.829], [11.929, 13.152, 10.528], [9.201, 9.863, 1.113], [4.143, 1.406, 7.255], [1.569, 4.186, 10.011], [12.444, 2.109, 12.608], [1.416, 0.352, 9.276], [0.305, 4.487, 1.444], [9.375, 4.491, 12.615], [4.633, 1.769, 2.548], [5.461, 3.837, 13.335], [8.969, 11.963, 11.738], [4.626, 12.179, 9.665], [6.744, 6.861, 0.527], [10.69, 11.228, 4.13], [11.411, 7.203, 0.431], [9.524, 4.427, 8.812], [12.295, 10.396, 3.131], [3.664, 6.686, 11.967], [2.226, 9.326, 10.221], [13.098, 7.525, 10.734], [2.728, 11.625, 12.701], [12.034, 10.479, 12.416], [1.141, 8.771, 0.47], [9.942, 1.347, 4.22], [4.303, 5.426, 2.893], [3.79, 9.724, 7.03], [6.438, 11.523, 1.927], [10.116, 12.339, 10.06], [1.93, 3.488, 0.677], [5.921, 8.689, 3.862], [1.737, 3.571, 4.276], [6.717, 5.681, 10.406], [13.071, 7.974, 5.705], [3.991, 1.852, 11.054], [1.139, 4.355, 8.056], [10.271, 1.034, 7.689], [1.362, 7.046, 5.733], [7.144, 2.587, 6.7], [9.635, 8.128, 4.393], [12.153, 5.714, 10.909], [13.308, 9.851, 6.508], [2.801, 12.437, 2.62], [11.699, 1.673, 10.768], [7.455, 9.394, 7.029], [7.729, 2.033, 10.386], [8.426, 11.74, 1.526]], "Se": [[10.875, 2.292, 5.976], [1.213, 10.961, 0.638], [5.065, 6.406, 6.938], [3.819, 0.387, 4.021], [10.888, 1.723, 0.581], [4.448, 10.357, 13.132], [7.186, 5.868, 6.02], [2.571, 10.822, 4.066], [7.736, 3.76, 2.783], [10.185, 5.997, 4.514], [11.663, 13.144, 1.295], [9.677, 5.009, 2.454], [9.175, 8.164, 11.16], [1.795, 6.554, 7.81], [13.402, 13.425, 4.99], [6.165, 10.896, 4.026], [13.392, 3.188, 3.154], [6.021, 9.084, 10.087], [1.26, 12.131, 7.958], [3.797, 3.821, 10.132]]}}, "run_times": ["a learned potential's quench at 0.5 K/ps in LAMMPS, 4 melts to a run, 4 runs (399 to 401 atoms): 3,868 to 3,959 s each on 4 vCPUs (Intel Xeon).", "a learned potential's quench of 6 small cells in LAMMPS (80 atoms): 218 s on 4 vCPUs (AMD EPYC).", "r²SCAN-D3 relaxation, 6 runs (80 to 82 atoms): 127 to 462 s each on 16 vCPUs (AMD EPYC, Intel Xeon).", "r²SCAN-D3 single point, 6 runs (80 to 82 atoms): 7 to 13 s each on 16 vCPUs (AMD EPYC, Intel Xeon).", "HSE06 single point, 6 runs (80 to 82 atoms): 20 to 31 s each on 16 vCPUs (AMD EPYC)."]}